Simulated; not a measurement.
{"material": "Cmcm HfSi₂(010) on P6₃mc AlN(11-20)", "family": "metals on semiconductors and insulators", "design": {"substrate": "AlN", "film": "HfSi2", "fit": 1}, "method": "One abrupt interface between two stoichiometric slabs in vacuum, at 0 K, with the film strained to the substrate. Indices are on the axes of each space group's standard setting. Each crystal was relaxed beforehand in r²SCAN+rVV10 in VASP. The learned potential PET-MAD ranked its faces and endings, and with D3 chose the arrangement, and but for magnetic metals and some other magnets set the film's thinning and inner displacements and each slab's far face, which DFT holds as they are. r²SCAN+rVV10 in our DFT code (PAW, 480 eV, dipole correction) relaxed up to 6 Å on each side of the interface, and the same atoms of each slab alone, for up to three pairs of endings. The values are those of the pair with the highest work of separation less the cost of its two cuts, which is the potential's less what the bare slabs gain in DFT. That pair's bare film is then compared, by its shape, with a table, made once beforehand, of the substrates that this library's calculations relaxed for the same cut of its face. Here the most like of them lies clearly above the lowest in a cell that tiles this one, of those with no more paired anions. So the film is also started from that lowest slab, strained to fit, and relaxed and run in the same way as the search's. It ends 0.41 J/m² lower, so the work of separation, the film's bare levels and the dipole are that film's. Band edges are those of the unstrained bulk crystals in HSE06, plus any spin–orbit shift, lined up by the atoms' potentials in each slab's middle, and followed to the interface along any field there.", "check_against_measurements": {"summary": "The barriers were compared with published measurements on 249 pairs, whatever face was measured and with a pair's two barriers related by its measured gap, and were 0.45 eV off for electrons and 0.53 for holes (root mean square), with the largest misses on wide gaps. Their differences between two substrates under one metal beat predicting none, though for electrons only narrowly without the gaps of over 5 eV, but those between two metals on one substrate didn't: they were 0.44 eV off against 0.38, though 70% of those measured at 0.2 eV or more had the right sign. The works were compared with those of 62 pairs, mostly from liquid drops on ceramics or glass and then raised by 28% (the median by which the solid metals' calculated surface energies exceed their liquids' measured surface tensions), and were 0.76 J/m² too high on average, most of all on nitrides, SiC and diamond, and their differences were worse than predicting none (1.04 against 0.54 J/m²). The dipole is unchecked. Where two metals' barriers were calculated to differ by 0.65 eV or more, the measured difference was typically a third of that, so a ranking of metals is the calculation's, and may not hold in real contacts. The 25 electron barriers that were calculated at 0.6 eV or less, with 1.5 eV or more for holes, were 0.5 eV too low on average. About a fifth of the library was added after this comparison: most of its magnets, ordered alloys and semimetals, every crystal of over 24 atoms, and those with Pr, Nd or a noble gas. Eleven electron barriers with those metals, seven of them Cr's, were then 0.77 eV off, or 0.43 without Cr on BN, which was 2.2 eV too low. Three more were stopped unfinished.", "properties": {"electron barrier": {"bar": "missed, with an error in a change of substrate of 0.63 eV, against a bar of 0.40 and 1.31 for predicting no change", "least_change_taken_as_resolved": "0.65 eV"}, "hole barrier": {"bar": "missed, with an error in a change of substrate of 0.80 eV, against a bar of 0.40 and 1.71 for predicting no change", "least_change_taken_as_resolved": "0.8 eV"}}, "failed": {"a barrier's change between two metals on one substrate": "an error of 0.44 eV, against a bar of 0.40 and 0.38 for predicting no change", "work of separation": "an error in a change of 1.04 J/m², against a bar of 0.45 and 0.54 for predicting no change"}}, "known_limit": "Against measurements of liquid metals on crystals with a gap, this method's works of separation did worse than predicting no change. They are those of ideal, clean faces, and can be many times the measured ones, above all on diamond, SiC and nitrides.", "warnings": ["Nothing tests how far the two crystals would react in time, or whether this interface could be grown. Other faces, endings or oxygen contents can give very different values."], "caution": "Some of these results are doubtful; see the notes after them.", "substrate": {"formula": "AlN", "space_group": "P6_3mc", "lattice_lengths_A": [3.102, 3.102, 4.972], "face": "(11-20)", "cells_in_the_ending": 1, "outer_planes_before_relaxing": "Al₂N₂, Al₂N₂ at 1.6 Å", "on_the_relaxed_bare_face": "each element's outermost atom lies at a depth of 0.0 Å for N and 0.2 Å for Al", "hse06_gap_eV": 5.64, "r2scan_rvv10_gap_without_spin_orbit_coupling_eV": 4.88, "spin_orbit_coupling_included": false, "bare_ionisation_energy_eV": 6.85, "bare_electron_affinity_eV": 1.2}, "film": {"formula": "HfSi2", "space_group": "Cmcm", "lattice_lengths_A": [3.649, 14.542, 3.638], "face": "(010)", "cells_in_the_ending": 1, "outer_planes_before_relaxing": "Hf, Si at 0.8 Å, Si at 2.3 Å", "on_the_relaxed_bare_face": "each element's outermost atom lies at a depth of 0.0 Å for Si and 0.7 Å for Hf", "note": "The lattice lengths are the unstrained crystal's, and the bare levels the strained film's.", "bare_work_function_eV": 4.5}, "fit": "2 cells of HfSi₂(010) on 1 of AlN(11-20), with [10-1] along [0001], in 26.7 Å² and 72 atoms; the film is strained by +4.2% and −3.5% in the plane and +0.1% along its normal", "values": {"electron_barrier_eV": 2.18, "hole_barrier_eV": 3.46, "work_of_separation_J_per_m2": 2.97, "shortest_distance_across_A": 2.14, "interface_dipole_eV": 1.11}, "standard_errors": {}, "definitions": {"electron_barrier_eV": "The substrate's conduction edge less the Fermi level.", "hole_barrier_eV": "The Fermi level less the substrate's valence edge.", "work_of_separation_J_per_m2": "The energy to part the interface into two relaxed slabs, with the film still strained.", "shortest_distance_across_A": "The shortest distance between an atom of the substrate and one of the film.", "interface_dipole_eV": "How far joining raises the film's levels against the substrate's, from where a common vacuum level puts them."}, "search": ["the learned potential PET-MAD, with D3's dispersion, relaxed 30 placings of 3 pairs of endings, and has a work of separation of 3.55 J/m² for this one, against its own bare slabs", "AlN ends, before relaxing and in one cell of its face, in Al₂N₂, Al₂N₂ at 1.6 Å", "HfSi₂ ends, before relaxing and in one cell of its face, in Hf, Si at 0.8 Å, Si at 2.3 Å"], "other_endings": ["with HfSi₂ ending in Si₂, Hf at 2.1 Å, Si at 2.9 Å, the search's own cells rank 0.71 J/m² behind in the same DFT, and that pair was taken no further", "with HfSi₂ ending in Si, Hf at 0.8 Å, Si₂ at 2.9 Å, the search's own cells rank 0.73 J/m² behind in the same DFT, and that pair was taken no further"], "bonding": "shortest distance across 2.14 Å (Hf–N, the film's atom first); contacts within 1.17 times their covalent radii and 0.7 Å of both atoms' shortest: Hf–N 7.5 per nm² at 2.14 Å, Si–Al 7.5 per nm² at 2.68–2.70 Å", "structure": {"cell_A": [[4.972, 0.0, 0.0], [0.0, 5.372, 0.0], [0.0, 0.0, 44.8]], "symbols": "Al Al N N Al Al N N Al Al N N Al Al N N Al Al N N Al Al N N Al Al N N Al Al N N Al Al N N Al Al N N Al Al N N Al Al N N Si Si Hf Si Si Hf Si Si Hf Si Si Hf Si Si Hf Si Si Hf Si Si Hf Si Si Hf", "substrate_atoms": 48, "positions_from_the_learned_potential_A": [[4.87, 0.73, 6.93], [2.38, 4.64, 6.93], [3.11, 0.9, 6.76], [0.62, 4.48, 6.76], [0.0, 3.57, 8.24], [2.49, 1.8, 8.24], [3.08, 3.58, 8.28], [0.59, 1.79, 8.28], [4.96, 0.89, 9.86], [2.48, 4.48, 9.86], [3.06, 0.91, 9.84], [0.58, 4.47, 9.84], [4.96, 3.58, 11.39], [2.48, 1.79, 11.39], [3.07, 3.58, 11.39], [0.58, 1.79, 11.39], [4.96, 0.9, 12.94], [2.48, 4.48, 12.94], [3.07, 0.9, 12.94], [0.58, 4.48, 12.94], [4.96, 3.58, 14.49], [2.48, 1.79, 14.49], [3.07, 3.58, 14.49], [0.58, 1.79, 14.49], [4.96, 0.9, 16.04], [2.48, 4.48, 16.04], [3.07, 0.9, 16.04], [0.58, 4.48, 16.04], [4.96, 3.58, 17.59], [2.48, 1.79, 17.59], [3.07, 3.58, 17.59], [0.58, 1.79, 17.59], [4.96, 0.89, 19.12], [2.47, 4.48, 19.12], [3.07, 0.89, 19.15], [0.58, 4.48, 19.15], [4.95, 3.58, 20.67], [2.47, 1.8, 20.67], [3.06, 3.58, 20.69], [0.58, 1.79, 20.69], [4.95, 0.89, 22.22], [2.47, 4.48, 22.22], [3.06, 0.89, 22.25], [0.58, 4.49, 22.25], [4.95, 3.57, 23.74], [2.47, 1.8, 23.74], [3.08, 3.56, 23.73], [0.59, 1.81, 23.73], [1.6, 5.36, 38.04], [4.08, 5.37, 38.03], [0.35, 4.02, 35.89], [0.35, 1.33, 35.2], [1.59, 2.68, 33.65], [1.59, 5.36, 32.88], [2.84, 4.02, 30.78], [0.35, 4.02, 30.79], [1.59, 2.68, 28.71], [1.59, 5.37, 27.95], [0.37, 4.0, 26.35], [0.35, 1.29, 25.78], [4.09, 2.67, 38.04], [1.6, 2.68, 38.03], [2.84, 1.33, 35.89], [2.84, 4.02, 35.2], [4.08, 5.36, 33.65], [4.08, 2.68, 32.88], [0.35, 1.33, 30.78], [2.84, 1.33, 30.79], [4.08, 5.36, 28.7], [4.08, 2.68, 27.93], [2.83, 1.36, 26.35], [2.86, 4.07, 25.79]], "relaxed_positions_A": [[4.87, 0.73, 6.93], [2.38, 4.64, 6.93], [3.11, 0.9, 6.76], [0.62, 4.48, 6.76], [0.0, 3.57, 8.24], [2.49, 1.8, 8.24], [3.08, 3.58, 8.28], [0.59, 1.79, 8.28], [4.96, 0.89, 9.86], [2.48, 4.48, 9.86], [3.06, 0.91, 9.84], [0.58, 4.47, 9.84], [4.96, 3.58, 11.39], [2.48, 1.79, 11.39], [3.07, 3.58, 11.39], [0.58, 1.79, 11.39], [4.96, 0.9, 12.94], [2.48, 4.48, 12.94], [3.07, 0.9, 12.94], [0.58, 4.48, 12.94], [4.96, 3.58, 14.49], [2.48, 1.79, 14.49], [3.07, 3.58, 14.49], [0.58, 1.79, 14.49], [4.96, 0.9, 16.04], [2.48, 4.48, 16.04], [3.07, 0.9, 16.04], [0.58, 4.48, 16.04], [4.96, 3.58, 17.59], [2.48, 1.79, 17.59], [3.07, 3.58, 17.59], [0.58, 1.79, 17.59], [4.96, 0.9, 19.14], [2.48, 4.48, 19.14], [3.06, 0.9, 19.15], [0.58, 4.48, 19.15], [4.96, 3.58, 20.7], [2.48, 1.79, 20.7], [3.07, 3.58, 20.69], [0.58, 1.79, 20.69], [4.96, 0.89, 22.24], [2.48, 4.47, 22.25], [3.07, 0.88, 22.25], [0.59, 4.49, 22.25], [4.98, 3.59, 23.78], [2.48, 1.77, 23.79], [3.09, 3.54, 23.73], [0.6, 1.82, 23.73], [1.61, 5.38, 38.17], [4.09, 5.39, 38.17], [0.36, 4.04, 36.03], [0.36, 1.35, 35.34], [1.6, 2.7, 33.79], [1.6, 5.38, 33.02], [2.84, 4.04, 30.92], [0.36, 4.03, 30.92], [1.6, 2.7, 28.82], [1.61, 5.39, 28.01], [0.37, 4.01, 26.43], [0.36, 1.31, 25.79], [4.09, 2.69, 38.17], [1.6, 2.7, 38.17], [2.84, 1.35, 36.03], [2.84, 4.04, 35.34], [4.08, 5.38, 33.79], [4.08, 2.7, 33.02], [0.36, 1.35, 30.92], [2.84, 1.35, 30.92], [4.09, 5.38, 28.83], [4.08, 2.69, 28.02], [2.85, 1.35, 26.41], [2.86, 4.06, 25.79]], "largest_force_eV_per_A": 0.05}, "notes_on_the_results": {"warnings": ["Alone, the slab of HfSi₂ has rearranged, moving an atom of Si by 1.4 Å. Its bare levels are that slab's, and the work is measured against it.", "The joined cell is the search's own, and wasn't started again from the lower bare film, so it may not be the lowest. A lower one would have a higher work, and could have another line-up and dipole.", "The comparison with measurements had each search's own bare slabs and joined cell, so it doesn't test a work that is found this way."]}, "run_times": ["structure search with the learned potential PET-MAD and D3 (72 atoms): 195 s on 16 vCPUs (AMD EPYC).", "r²SCAN+rVV10 potentials and edges of a bulk crystal in our DFT code (4 atoms): 4 s on 16 vCPUs (AMD EPYC).", "HSE06 band edges of a bulk crystal in our DFT code (4 atoms): 8 s on 16 vCPUs (Intel Xeon).", "r²SCAN+rVV10 relaxation of a slab in our DFT code, 7 runs (24 to 72 atoms): 28 to 248 s each on 16 vCPUs (AMD EPYC).", "r²SCAN+rVV10 single point of a slab in our DFT code, 7 runs (24 to 72 atoms): 29 to 127 s each on 16 vCPUs (AMD EPYC, Intel Xeon).", "r²SCAN+rVV10 relaxation of the film that starts from the table's slab in our DFT code (24 atoms): 84 s on 16 vCPUs (Intel Xeon).", "r²SCAN+rVV10 single point of the film that starts from the table's slab in our DFT code (24 atoms): 38 s on 16 vCPUs (Intel Xeon).", "HSE06 band edges of AlN, at listed points and over the zone, in our DFT code (4 atoms): 10 s on 16 vCPUs (AMD EPYC)."]}